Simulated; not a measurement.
{"property": "how strain changes a point defect's energies", "host": "wurtzite AlN", "formula": "AlN", "defect": "C on a site of N paired with Hf on a site of Al", "symbol": "C_N–Hf_Al", "method": "Plane-wave PAW DFT, in a supercell of 300 sites with one k-point at Γ, Gaussian smearing of 0.01 eV and no symmetry, at 0 K and without vibrations, dispersion or spin–orbit coupling. Each charge starts from its own lowest site, structure and spin, which a search of many sites, rebonded shapes and random moves had found in r²SCAN and HSE06, without strain and with an older build. HSE06 relaxed the atoms to 0.005 eV/Å without strain, and to 0.01 at each strain of the series. DD-r²SCAN and r²SCAN each moved the atoms again, without strain. Each method has its own lattice and elastic constants, and its cutoff's middle is 510 eV in HSE06, 570 eV in DD-r²SCAN and 570 eV in r²SCAN. DD-r²SCAN is a dielectric-dependent global hybrid on r²SCAN, whose 23.6% of exact exchange is the inverse of r²SCAN's optical permittivity. G₀W₀ gives only the slope of the host's gap, on r²SCAN's orbitals and lattice and among 6×6×2 k-points, and warned that its gap or screening isn't converged. Each relaxed cell was searched for lower electronic states, with an open shell's net spin held. A strained one starts from the unstrained structure and magnetic order, so another form may come lower under strain. Dipoles come from the stress less the perfect supercell's, averaged over the defect's own symmetry. Charged formation energies have Kumagai and Oba's correction, with r²SCAN's static permittivity and its slope in the strain. Their dipoles take the band edge's own slope, in place of the program's estimated offset.", "known_error": "Against measurements, and as a share of their mean size, HSE06 missed the volumes of 12 dopants in Si, Ge, GaAs and diamond by 20% on average, the pressure shifts of 16 levels in Si, Ge, GaAs and InP by 19%, and the traceless dipoles of 6 defects in Si and diamond by 26%, with every clear sign right. Most of those levels' shifts are largely the band's own. No other host was checked, and so no oxide or nitride.", "definitions": "Strain and stress are positive in tension. The conventional cell's a lies along x and its b in the plane of x and y, and tensors are listed as xx, yy, zz, yz, xz and xy. The elastic dipole is minus the formation energy's slope in the strain, with the atoms' chemical potentials fixed. The relaxation volume is that energy's slope in the pressure, where 1 Å³ is 6.24 meV/GPa. It's the crystal's change of volume at a fixed number of sites. An atom's listed neighbours are only its nearest, and may leave out bonds that are over about a tenth longer. A charged defect's values depend on where its electrons go, and have the Fermi level tied to the valence band's top unless they name the conduction band. Where a strain splits either edge, dipoles and slopes take its mean, while the series takes the highest valence state and the lowest conduction one. Under biaxial strain the crystal is a film on the named plane with a free face, and under uniaxial stress a bar along the named direction with free sides, both by linear elasticity. Slopes are for the printed orientation under each equivalent plane or direction. The series takes at each sign the one that lowers the energy most, as if the defect could turn. Each charge is oriented and turned by itself, so the difference of two charges' printed slopes needn't be a level's. The values hold only for the printed form and its copies under the host's symmetry. Any form on an unlike site or along an unlike bond (basal instead of along c, or the reverse) wasn't strained, though it can lie close in energy and have slopes of the other sign.", "notes": ["By the search it can also take the charge +3, at which it wasn't strained."], "host_crystal": {"space_group": "P6_3mc", "a_b_c_Å": {"HSE06": [3.105, 3.105, 4.968], "DD-r²SCAN": [3.094, 3.094, 4.951], "r²SCAN": [3.107, 3.107, 4.979]}, "volume_per_atom_Å3": {"HSE06": 10.37, "DD-r²SCAN": 10.26, "r²SCAN": 10.41}, "bulk_modulus_GPa": {"HSE06": 212, "DD-r²SCAN": 220, "r²SCAN": 210}, "elastic_constants_in_HSE06_GPa": {"C11": 406, "C12": 140, "C13": 110, "C33": 381, "C44": 123, "C66": 133}, "band_gap_eV": {"HSE06": 5.62, "DD-r²SCAN": 6.79, "r²SCAN": 4.91}, "gap_under_pressure_meV_per_GPa": {"HSE06": 43.7, "DD-r²SCAN": 43.8, "r²SCAN": 42.1, "G₀W₀": 47.5}, "dipole_to_add_per_unit_charge_for_the_conduction_band_in_HSE06_eV": [12.2, 12.2, 4.4, 0.0, 0.0, 0.0]}, "states": [{"charge": 1, "net_spin_μB": 1, "structure_in_HSE06": {"point_group_within_0.04_Å": "3m", "in_words": "One Hf has 3 N at 2.02 Å and 1 C at 2.09 Å, and lies on a site of Al, which in the perfect crystal has 4 neighbours at a mean 1.89 Å. One C has 3 Al at 1.97 Å and 1 Hf at 2.09 Å, and lies 0.19 Å from a site of N, which in the perfect crystal has 4 neighbours at a mean 1.89 Å. The largest moments, in μB, are 0.50 on C and 0.18 on Hf.", "nearest_atoms_Å": ["Hf 0.00 0.00 -1.04", "C 0.00 0.00 1.04", "Al 0.00 -1.93 1.47", "Al 1.67 0.96 1.47", "Al -1.67 0.96 1.47", "N 0.00 -1.93 -1.66", "N 1.67 0.96 -1.66", "N -1.67 0.96 -1.66"]}, "Bader_charges_and_volumes_in_HSE06": "Hf +2.31 e and 11.5 Å³; C -2.23 e and 17.6 Å³; the perfect host's Al +2.48 e and 3.7 Å³; the perfect host's N -2.48 e and 17.0 Å³", "elastic_dipole_eV": {"HSE06": [15.3, 15.3, 12.8, 0.0, 0.0, 0.0], "DD-r²SCAN": [16.0, 16.0, 13.2, 0.0, 0.0, 0.0], "r²SCAN": [15.1, 15.1, 12.8, 0.0, 0.0, 0.0]}, "relaxation_volume_Å3": {"HSE06": 10.8, "DD-r²SCAN": 10.9, "r²SCAN": 10.9}, "relaxation_volume_with_the_Fermi_level_at_the_conduction_band_Å3": {"HSE06": 17.8, "DD-r²SCAN": 17.9, "r²SCAN": 17.6}, "slopes_of_the_formation_energy": {"meV_per_%_of_biaxial_strain": {"(0 0 1)": {"HSE06": -231, "DD-r²SCAN": -245, "r²SCAN": -231}}, "meV_per_%_of_strain_under_uniaxial_stress": {"[1 0 0], [1 1 0], [0 1 0]": {"HSE06": -82, "DD-r²SCAN": -87, "r²SCAN": -82}}}}, {"charge": 0, "net_spin_μB": 0, "structure_in_HSE06": {"point_group_within_0.1_Å": "3m", "in_words": "One Hf has 1 C at 2.04 Å and 3 N at 2.04 Å, and lies on a site of Al, which in the perfect crystal has 4 neighbours at a mean 1.89 Å. One C has 3 Al at 1.92 Å and 1 Hf at 2.04 Å, and lies on a site of N, which in the perfect crystal has 4 neighbours at a mean 1.89 Å.", "nearest_atoms_Å": ["Hf 0.00 0.00 -1.02", "C 0.00 0.00 1.02", "Al 0.00 -1.83 1.58", "Al 1.59 0.92 1.58", "Al -1.59 0.92 1.58", "N 0.00 -1.97 -1.57", "N 1.70 0.98 -1.57", "N -1.70 0.98 -1.57"]}, "Bader_charges_and_volumes_in_HSE06": "Hf +2.27 e and 11.4 Å³; C -2.72 e and 18.6 Å³", "elastic_dipole_eV": {"HSE06": [18.2, 18.2, 8.8, 0.0, 0.0, 0.0], "DD-r²SCAN": [19.0, 19.0, 9.1, 0.0, 0.0, 0.0], "r²SCAN": [17.8, 17.8, 8.7, 0.0, 0.0, 0.0]}, "relaxation_volume_Å3": {"HSE06": 11.1, "DD-r²SCAN": 11.1, "r²SCAN": 11.0}, "slopes_of_the_formation_energy": {"meV_per_%_of_biaxial_strain": {"(0 0 1)": {"HSE06": -313, "DD-r²SCAN": -328, "r²SCAN": -309}}, "meV_per_%_of_strain_under_uniaxial_stress": {"[1 0 0], [1 1 0], [0 1 0]": {"HSE06": -111, "DD-r²SCAN": -117, "r²SCAN": -110}}}}, {"charge": -1, "net_spin_μB": 1, "structure_in_HSE06": {"point_group_within_0.04_Å": "m", "in_words": "One Hf has 1 C at 2.05 Å, 3 N at 2.06 to 2.14 Å and 2 Al at 2.96 Å, and lies on a site of Al, which in the perfect crystal has 4 neighbours at a mean 1.89 Å. One C has 3 Al at 1.90 to 1.91 Å and 1 Hf at 2.05 Å, and lies on a site of N, which in the perfect crystal has 4 neighbours at a mean 1.89 Å. The largest moments, in μB, are 0.29 on Hf, 0.12 on Al and 0.12 on Al.", "nearest_atoms_Å": ["Hf -0.06 -0.03 -1.02", "C 0.06 0.03 1.02", "Al 1.64 0.95 1.53", "Al 0.04 -1.81 1.53", "Al -1.55 0.93 1.53", "N -1.66 1.08 -1.68", "N 0.11 -1.98 -1.68", "N 1.72 0.99 -1.63", "Al -1.53 -2.59 -0.96", "Al -3.01 -0.03 -0.96"]}, "Bader_charges_and_volumes_in_HSE06": "Hf +1.94 e and 13.0 Å³; C -2.76 e and 18.4 Å³", "elastic_dipole_eV": {"HSE06": [24.0, 23.5, 8.1, -0.1, -0.1, 0.5], "DD-r²SCAN": [24.9, 24.3, 8.5, -0.1, -0.1, 0.5], "r²SCAN": [23.5, 23.0, 8.0, -0.1, -0.1, 0.5]}, "relaxation_volume_Å3": {"HSE06": 13.5, "DD-r²SCAN": 13.5, "r²SCAN": 13.4}, "relaxation_volume_with_the_Fermi_level_at_the_conduction_band_Å3": {"HSE06": 6.5, "DD-r²SCAN": 6.4, "r²SCAN": 6.6}, "slopes_of_the_formation_energy": {"meV_per_%_of_biaxial_strain": {"(0 0 1)": {"HSE06": -429, "DD-r²SCAN": -444, "r²SCAN": -421}}, "meV_per_%_of_strain_under_uniaxial_stress": {"[1 0 0], [1 1 0]": {"HSE06": -156, "DD-r²SCAN": -162, "r²SCAN": -154}, "[0 1 0]": {"HSE06": -145, "DD-r²SCAN": -151, "r²SCAN": -143}}}}], "levels": [{"transition": "(+1/0)", "above_the_valence_band_eV": {"HSE06": 1.03, "DD-r²SCAN": 1.58, "r²SCAN": 0.57}, "growth_of_its_distance_from_the_valence_band_meV_per_GPa": {"HSE06": 2, "DD-r²SCAN": 2, "r²SCAN": 1}, "growth_of_its_distance_from_the_conduction_band_meV_per_GPa": {"HSE06": 42, "DD-r²SCAN": 42, "r²SCAN": 41}}, {"transition": "(0/-1)", "notes": ["In r²SCAN it lies outside the gap."], "above_the_valence_band_eV": {"HSE06": 5.57, "DD-r²SCAN": 6.12, "r²SCAN": 4.96}, "growth_of_its_distance_from_the_valence_band_meV_per_GPa": {"HSE06": 15, "DD-r²SCAN": 15, "r²SCAN": 15}, "growth_of_its_distance_from_the_conduction_band_meV_per_GPa": {"HSE06": 29, "DD-r²SCAN": 29, "r²SCAN": 27}}], "agreement_of_the_methods": "Each of the defect's volumes and slopes has 3 methods. Of the 15 that aren't close to zero, they agree on every sign, and their range is a median 5% of the largest size. They agree on the order of the charges' volumes.", "series_in_HSE06": {"hydrostatic_pressure": {"volume_change_%": [-1.5, 0.0, 1.5], "pressure_GPa": [3.27, 0.0, -3.08], "band_gap_eV": [5.761, 5.623, 5.485], "charge_+1": {"change_in_formation_energy_meV": [219, 0, -211], "the_same_at_the_conduction_band_meV": [357, 0, -349], "mean_distance_from_Hf_to_its_3_nearest_N_Å": [2.019, 2.025, 2.032], "mean_distance_from_C_to_its_3_nearest_Al_Å": [1.963, 1.973, 1.983]}, "charge_0": {"change_in_formation_energy_meV": [223, 0, -217], "mean_distance_from_Hf_to_its_1_nearest_C_Å": [2.028, 2.035, 2.041], "mean_distance_from_C_to_its_3_nearest_Al_Å": [1.908, 1.917, 1.926]}, "charge_-1": {"change_in_formation_energy_meV": [270, 0, -265], "mean_distance_from_Hf_to_its_1_nearest_C_Å": [2.045, 2.051, 2.057], "mean_distance_from_C_to_its_3_nearest_Al_Å": [1.896, 1.905, 1.914]}, "(+1/0)_above_the_valence_band_eV": [1.037, 1.033, 1.027], "(0/-1)_above_the_valence_band_eV": [5.621, 5.575, 5.527], "notes": ["At +1.5%, (0/-1) lies in the conduction band, so the charge -1 isn't stable in the gap there, though the supercell holds it."]}, "biaxial_strain_on_(0 0 1)": {"strain_%": [-2.0, -1.0, 0.0, 1.0, 2.0], "stress_GPa": [-10.51, -5.05, 0.0, 4.65, 8.92], "volume_change_per_unit_strain": 1.42, "band_gap_eV": [6.014, 5.84, 5.623, 5.405, 5.189], "rise_of_the_valence_top_beyond_its_mean_slope_meV": [28, -2, 0, -4, -15], "charge_+1": {"change_in_formation_energy_meV": [482, 227, 0, -236, -479], "the_same_at_the_conduction_band_meV": [873, 444, 0, -453, -913], "mean_distance_from_Hf_to_its_3_nearest_N_Å": [2.007, 2.016, 2.025, 2.035, 2.045], "mean_distance_from_C_to_its_3_nearest_Al_Å": [1.939, 1.956, 1.973, 1.989, 2.005]}, "charge_0": {"change_in_formation_energy_meV": [640, 317, 0, -310, -612], "mean_distance_from_Hf_to_its_1_nearest_C_Å": [2.022, 2.028, 2.035, 2.041, 2.048], "mean_distance_from_C_to_its_3_nearest_Al_Å": [1.892, 1.904, 1.917, 1.93, 1.944]}, "charge_-1": {"change_in_formation_energy_meV": [824, 430, 0, -427, -850], "mean_distance_from_Hf_to_its_1_nearest_C_Å": [2.04, 2.045, 2.051, 2.057, 2.062], "mean_distance_from_C_to_its_3_nearest_Al_Å": [1.878, 1.892, 1.905, 1.919, 1.933]}, "(+1/0)_above_the_valence_band_eV": [1.19, 1.123, 1.033, 0.958, 0.9], "(0/-1)_above_the_valence_band_eV": [5.76, 5.689, 5.575, 5.458, 5.338], "notes": ["At +1% and +2%, (0/-1) lies in the conduction band, so the charge -1 isn't stable in the gap there, though the supercell holds it."]}, "uniaxial_stress_along_[1 0 0]_unless_another_is_named": {"strain_%": [-1.0, 0.0, 1.0], "stress_GPa": [-3.53, 0.0, 3.35], "volume_change_per_unit_strain": 0.51, "band_gap_eV": [5.698, 5.623, 5.544], "charge_+1": {"change_in_formation_energy_meV": [80, 0, -84], "the_same_at_the_conduction_band_meV": [156, 0, -163], "mean_distance_from_Hf_to_its_3_nearest_N_Å": [2.022, 2.025, 2.028], "mean_distance_from_C_to_its_3_nearest_Al_Å": [1.967, 1.973, 1.979]}, "charge_0": {"change_in_formation_energy_meV": [110, 0, -112], "mean_distance_from_Hf_to_its_1_nearest_C_Å": [2.032, 2.035, 2.037], "mean_distance_from_C_to_its_3_nearest_Al_Å": [1.913, 1.917, 1.922]}, "charge_-1": {"direction": ["[0 1 0]", null, "[1 0 0]"], "change_in_formation_energy_meV": [144, 0, -158], "mean_distance_from_Hf_to_its_1_nearest_C_Å": [2.05, 2.051, 2.054], "mean_distance_from_C_to_its_3_nearest_Al_Å": [1.9, 1.905, 1.91]}, "(+1/0)_above_the_valence_band_eV": [1.062, 1.033, 1.004], "(0/-1)_above_the_valence_band_eV": [5.61, 5.575, 5.529]}}, "run_times": ["HSE06 relaxation and search for lower states of the perfect supercell, in the DFT code (300 atoms): 30 s on one H100.", "HSE06 relaxation and search for lower states, in the DFT code, 3 runs (300 atoms): 34 to 36 s each on one H100.", "HSE06 relaxations and searches for lower states under strain of the perfect supercell, in the DFT code, 4 runs (300 atoms): 50 to 97 s each on one H200.", "HSE06 relaxations and searches for lower states under strain, in the DFT code, 3 runs (300 atoms): 208 to 219 s each on one H100.", "DD-r²SCAN relaxation and search for lower states of the perfect supercell, in the DFT code (300 atoms): 43 s on one H200.", "DD-r²SCAN relaxation and search for lower states, in the DFT code, 3 runs (300 atoms): 46 to 60 s each on one H100.", "r²SCAN relaxation and search for lower states of the perfect supercell, in the DFT code (300 atoms): 66 s on 16 vCPUs (AMD EPYC).", "r²SCAN relaxation and search for lower states, in the DFT code, 3 runs (300 atoms): 261 to 455 s each on 16 vCPUs (AMD EPYC 9755, Intel Xeon)."]}